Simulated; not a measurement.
{"reaction": "PtH(CH3)2Cp + AlH3 → PtH2(CH3)Cp + AlH2(CH3)", "what": "Exchange of ligands in the gas: CH3 on Pt changes places with H on the Al of AlH3.", "abbreviations": {"Cp": "cyclopentadienyl, C5H5"}, "about": "One reaction of two uncharged molecules in the gas. The first is a precursor for atomic layer or chemical vapour deposition, a fragment of one or the product of its earlier exchanges, and the other a co-reactant, etchant, by-product or radical that it may meet. Such reactions run where doses overlap, and are only analogues of those on a surface. The reaction was listed by rule, so the same pair may react faster in another way, and its molecules may never have been made. Each is taken as a monomer, though some, such as BH3 and many of Al's, dimerise. Formulas show which atoms are joined, and no multiple bonds.", "method": {"program": "PySCF 2.15.1, in Gaussian basis sets with density fitting. Elements beyond Kr have scalar-relativistic core potentials, and lighter ones no relativity.", "search": "The learned potential OrbMol-v2 searched each molecule's shapes, conformers and spins. It sought the path from random guesses with the bonds half made, and by drawing the free molecules together, and followed each saddle down on both sides. Isomers of one complex are taken to interconvert freely.", "structures": "The lowest few forms of each molecule and the lowest path's saddles were relaxed in ωB97X-D3(BJ), in def2-TZVP with def2-SVP on C and H. So were that path's intermediates, and the reactants' complex and the deepest one where the potential binds them by over 34 kJ/mol, in one whole spin. That functional also gave the harmonic vibrations (by finite differences), the dipoles, the Mayer bond orders and the Hirshfeld charges, whose free atoms are spherical, spin-restricted Hartree–Fock ones.", "energies": "Single points on those structures in def2-TZVPD, with no counterpoise correction. ωB97M-V is the main method, and each molecule has the spin that is lowest in it. Open shells are unrestricted, and so is a singlet saddle, pair's complex or molecule with a partly filled d shell, where ωB97X-D3(BJ) finds that lower. Those states were tested for stability only in that functional, from which the others start. The d⁰ molecules of Cr, Ru and Os were tested too, unless a doubt says otherwise, but are taken as open shells only where all four functionals prefer that by 8 kJ/mol or more, since exact exchange favours it. Other singlet molecules are restricted and untested. r²SCAN has no exact exchange, and usually puts barriers too low. Spin–orbit coupling is left out, but for the levels of free O, OH and halogen atoms, which are from separate first-order PBE0 runs in our DFT code.", "CCSD(T)": "On restricted Hartree–Fock orbitals with a frozen core, in def2-TZVPP, plus MP2's change on going to def2-QZVPP. It isn't extrapolated to a complete basis. Transition metals' outer s and p shells, and the d shells of Ga to Br and In to I, are correlated in these valence bases with no counterpoise correction, which overbinds their saddles and complexes (by up to 26 kJ/mol, or 39%, in a few tests in MP2).", "thermal_terms": "Ideal gases at 1 bar, of rigid rotors with unscaled harmonic vibrations, each in one conformer. The entropy of modes under about 100 cm⁻¹ is damped by Grimme's formula. All the methods share these terms.", "rates": "Transition-state theory from the free reactants over each saddle, with Eckart's tunnelling. That is in series with their meeting, as hard spheres 5 Å across, and with the products' parting, by detailed balance with such a meeting (or for a single product, with its falling apart at kT/h). They're forward rates, in the limit of high pressure, with any complex in a steady state. An error of 10 kJ/mol changes one eightfold at 300 °C. The shared entropies' error can be tenfold too, and isn't in the spread."}, "known_errors": ["Against measurements on small molecules, ωB97M-V missed three of our five marks. Its reaction enthalpies are off by 7 kJ/mol on average (8%) in 27 cases with no transition metal, which passed, and by 20 (24%) in 14 with one, which missed. Its 16 rates of abstraction are off threefold on average, which passed. Its 12 other rates are off twentyfold, and their changes between like cases by 106%, which missed. The worst are its only two of transition metals: Ti(NMe2)4 with NH3 is ten million times too slow, for no known reason, and Fe(CO)4 with H2, which changes spin, 20,000 times too fast. Its 20 activation energies are off by 7 kJ/mol (42%), which missed. In that order CCSD(T), which lacks that Ti case, is off by 6%, 16%, elevenfold, eightfold and 21%. Four more cases have no calculated rate. Nearly all the rates are of silanes and germanes, and none is of Mo, W, Ru, Rh or Ir, nor of an exchange between centres, a silylation, an addition to an oxo or a transfer of O.", "In 47 random cases with a rate, most of them small, a separate search from other random starts gave one over ten times higher in 1 (2%), by 300,000 times, and over ten times lower in 2.", "DFT refines only the potential's lowest saddle for a stage, unless that fails. "], "molecules": {"PtH(CH3)2Cp": {"spin": "singlet", "reacting_bonds": ["Pt–C 2.05 Å, order 0.91"], "charges_e": ["Pt +0.42"], "dipole_D": 1.45, "symmetry_number": 1}, "AlH3": {"spin": "singlet", "reacting_bonds": ["Al–H 1.59 Å, order 0.95"], "charges_e": ["Al +0.49"], "dipole_D": 0.0, "symmetry_number": 6}, "PtH2(CH3)Cp": {"spin": "singlet", "reacting_bonds": ["Pt–H 1.54 Å, order 0.88"], "charges_e": ["Pt +0.34"], "dipole_D": 1.7, "symmetry_number": 1}, "AlH2(CH3)": {"spin": "singlet", "reacting_bonds": ["Al–C 1.95 Å, order 1.07"], "charges_e": ["Al +0.52"], "dipole_D": 0.82, "symmetry_number": 2}}, "reaction_enthalpy_at_298_K_kJ_mol": {"ωB97M-V": -67.1, "PW6B95-D3(BJ)": -64.1, "PBE0-D3(BJ)": -66.3, "r²SCAN-D4": -66.6, "CCSD(T)": -61.3, "range": "5.8 kJ/mol, 9% of their mean size", "signs": "agree"}, "of_which_zero_point_kJ_mol": 1.9, "reaction_entropy_at_298_K_J_mol_K": 21.3, "ωB97M-V_reaction_free_energy_at_1_bar_kJ_mol": {"100 °C": -75.0, "200 °C": -77.0, "300 °C": -79.0, "400 °C": -81.1}, "paths": [{"whole_spin": "singlet", "tries": 192, "path": "The lowest found. A lower one may exist.", "stages": [{"imaginary_mode_cm-1": "343i", "enthalpy_over_the_free_reactants_at_298_K_kJ_mol": {"ωB97M-V": 31.9, "PBE0-D3(BJ)": 21.6, "r²SCAN-D4": 18.9, "range": "13.0 kJ/mol, 54% of their mean size", "signs": "agree"}, "of_which_zero_point_kJ_mol": 7.9, "entropy_at_298_K_J_mol_K": -162.4, "parting": ["Pt–C 2.11 Å, order 0.74", "Al–H 1.60 Å, order 0.81"], "forming": ["Pt–H 2.40 Å, order 0.11", "Al–C 2.39 Å, order 0.31"], "other_bonds_between_the_two": ["Pt–Al 2.78 Å, order 0.24"], "charge_on_the_first_reactants_atoms_e": 0.25, "structure_Å": "Pt 0.00 0.00 0.00; C 0.58 1.54 -1.25; H 0.89 2.40 -0.63; H -0.29 1.84 -1.85; H 1.40 1.26 -1.91; C 1.17 -1.36 -1.12; H 2.20 -1.14 -0.82; H 1.26 -1.30 -2.22; H 0.94 -2.40 -0.84; C -2.33 -0.90 0.96; H -3.00 -1.58 0.43; C -1.13 -1.31 1.67; H -0.83 -2.34 1.87; C -0.54 -0.15 2.22; H 0.33 -0.12 2.88; C -1.21 0.98 1.66; H -1.03 2.02 1.93; C -2.39 0.48 0.97; H -3.12 1.10 0.45; H 1.37 0.29 0.59; Al -0.76 -1.00 -2.48; H -1.11 -2.56 -2.50; H -0.14 -0.31 -3.77; H -1.76 -0.09 -1.62"}, {"imaginary_mode_cm-1": "132i", "enthalpy_over_the_free_reactants_at_298_K_kJ_mol": {"ωB97M-V": -13.7, "PW6B95-D3(BJ)": -24.8, "PBE0-D3(BJ)": -29.7, "r²SCAN-D4": -39.3, "range": "25.6 kJ/mol, 95% of their mean size", "signs": "agree"}, "of_which_zero_point_kJ_mol": 9.6, "entropy_at_298_K_J_mol_K": -168.3, "parting": ["Pt–C 2.70 Å, order 0.17", "Al–H 1.89 Å, order 0.26"], "forming": ["Pt–H 1.61 Å, order 0.62", "Al–C 2.00 Å, order 0.91"], "other_bonds_between_the_two": ["Pt–Al 2.65 Å, order 0.32"], "charge_on_the_first_reactants_atoms_e": 0.12, "structure_Å": "Pt 0.00 0.00 0.00; C 1.10 -0.08 -2.47; H 1.34 -0.92 -1.80; H 2.07 0.39 -2.70; H 0.70 -0.57 -3.37; C -1.38 -0.06 1.50; H -1.52 0.96 1.88; H -1.02 -0.72 2.30; H -2.34 -0.43 1.12; C 2.98 0.51 -0.02; H 3.66 0.81 -0.82; C 2.69 -0.78 0.37; H 3.12 -1.69 -0.04; C 1.63 -0.74 1.36; H 1.36 -1.58 2.02; C 1.41 0.66 1.66; H 0.81 1.06 2.48; C 2.12 1.41 0.72; H 2.10 2.50 0.63; H -0.82 -1.17 -0.57; Al -0.21 1.41 -2.23; H -1.49 1.32 -3.17; H -1.20 0.75 -0.77; H 0.34 2.86 -1.85"}], "lowest_complexes_found": [{"what": "the products' complex", "enthalpy_over_the_free_reactants_at_298_K_kJ_mol": {"ωB97M-V": -114.1, "PW6B95-D3(BJ)": -116.1, "PBE0-D3(BJ)": -119.1, "r²SCAN-D4": -117.5, "range": "5.0 kJ/mol, 4% of their mean size", "signs": "agree"}, "entropy_at_298_K_J_mol_K": -149.9, "parting": ["Pt–C 3.93 Å, order 0.00", "Al–H 2.09 Å, order 0.16"], "forming": ["Pt–H 1.56 Å, order 0.70", "Al–C 1.97 Å, order 1.07"], "other_bonds_between_the_two": ["Pt–Al 2.83 Å, order 0.27"], "charge_on_the_first_reactants_atoms_e": 0.13}, {"what": "the reactants' complex", "enthalpy_over_the_free_reactants_at_298_K_kJ_mol": {"ωB97M-V": -52.2, "PW6B95-D3(BJ)": -58.3, "PBE0-D3(BJ)": -59.4, "r²SCAN-D4": -58.9, "range": "7.2 kJ/mol, 13% of their mean size", "signs": "agree"}, "entropy_at_298_K_J_mol_K": -155.8, "parting": ["Pt–C 2.07 Å, order 0.93", "Al–H 1.60 Å, order 0.93"], "forming": ["Pt–H 3.30 Å, order 0.00", "Al–C 3.09 Å, order 0.04"], "other_bonds_between_the_two": ["Pt–Al 2.79 Å, order 0.30", "H–Al 2.03 Å, order 0.18"], "charge_on_the_first_reactants_atoms_e": 0.34}, {"what": "an intermediate with both the old and the new bonds", "enthalpy_over_the_free_reactants_at_298_K_kJ_mol": {"ωB97M-V": -20.3, "PW6B95-D3(BJ)": -26.7, "PBE0-D3(BJ)": -39.4, "r²SCAN-D4": -49.1, "range": "28.8 kJ/mol, 85% of their mean size", "signs": "agree"}, "entropy_at_298_K_J_mol_K": -156.5, "parting": ["Pt–C 2.30 Å, order 0.40", "Al–H 1.83 Å, order 0.32"], "forming": ["Pt–H 1.65 Å, order 0.54", "Al–C 2.11 Å, order 0.64"], "other_bonds_between_the_two": ["Pt–Al 2.50 Å, order 0.45", "H–Al 1.98 Å, order 0.15"], "charge_on_the_first_reactants_atoms_e": 0.1}]}], "rates": {"°C": [100, 200, 300, 400], "log10_rate_constant_cm3_per_molecule_and_s": {"ωB97M-V": [-19.3, -18.2, -17.5, -16.9], "PBE0-D3(BJ)": [-17.9, -17.1, -16.5, -16.1], "r²SCAN-D4": [-17.5, -16.8, -16.3, -15.9], "range": [1.8, 1.4, 1.2, 1.0]}, "ωB97M-V_log10_chance_per_collision": [-10.0, -8.9, -8.2, -7.6], "ωB97M-V_limited_at_300_°C_by": "a saddle", "ωB97M-V_tunnelling_factor_at_the_highest_saddle": [1.1, 1.0, 1.0, 1.0]}, "doubts": ["Some of these results are doubtful; see the notes after them."], "notes_on_the_results": {"doubts": ["The singlet saddle didn't converge in PW6B95-D3(BJ)."]}, "run_times": ["search over shapes, conformers and spins, with the learned potential OrbMol-v2, 4 runs (4 to 20 atoms): 13 to 120 s each on 4 vCPUs (AMD EPYC, Intel Xeon).", "ωB97X-D3(BJ) relaxations and vibrations, and single points in four functionals, in PySCF, 2 runs (17 to 20 atoms): 737 to 1,260 s each on 8 vCPUs (AMD EPYC).", "ωB97X-D3(BJ) relaxations and vibrations, and single points in four functionals, in PySCF, 2 runs (4 to 7 atoms): 15 to 45 s each on 4 vCPUs (AMD EPYC).", "search for a reaction's path, with the learned potential OrbMol-v2, 2 runs (24 atoms): 1,063 to 1,259 s each on 16 vCPUs (AMD EPYC).", "ωB97X-D3(BJ) saddle search and vibrations, and single points in four functionals, in PySCF, 2 runs (24 atoms): 1,698 to 6,835 s each on 8 vCPUs (AMD EPYC, Intel Xeon).", "ωB97X-D3(BJ) relaxation of a complex, its vibrations, and single points in four functionals, in PySCF, 3 runs (24 atoms): 2,262 to 3,539 s each on 8 vCPUs (AMD EPYC, Intel Xeon).", "CCSD(T) in a triple-zeta basis, and MP2 in that and a quadruple-zeta one, in PySCF, 2 runs (17 to 20 atoms): 3,691 to 4,246 s each on 32 vCPUs (AMD EPYC, Intel Xeon).", "CCSD(T) in a triple-zeta basis, and MP2 in that and a quadruple-zeta one, in PySCF, 2 runs (4 to 7 atoms): 7 to 32 s each on 4 vCPUs (AMD EPYC)."]}